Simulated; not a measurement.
{"material": "P6₄22 TaSi₂(10-10) on Pnma Ca₃AsN(100)", "family": "metals on semiconductors and insulators", "design": {"substrate": "Ca3AsN", "film": "TaSi2", "fit": 1}, "method": "One abrupt interface between two stoichiometric slabs in vacuum, at 0 K, with the film strained to the substrate. Indices are on the axes of each space group's standard setting. Each crystal was relaxed beforehand in r²SCAN+rVV10 in VASP. The learned potential PET-MAD ranked its faces and endings, and with D3 chose the arrangement, and but for magnetic metals and some other magnets set the film's thinning and inner displacements and each slab's far face, which DFT holds as they are. r²SCAN+rVV10 in our DFT code (PAW, 480 eV, dipole correction) relaxed up to 6 Å on each side of the interface, and the same atoms of each slab alone, for up to three pairs of endings. The values are those of the pair with the highest work of separation less the cost of its two cuts, which is the potential's less what the bare slabs gain in DFT. Band edges are those of the unstrained bulk crystals in HSE06, plus any spin–orbit shift from r²SCAN in VASP, lined up by the atoms' potentials in each slab's middle, and followed to the interface along any field there.", "check_against_measurements": {"summary": "The barriers were compared with published measurements on 249 pairs, whatever face was measured and with a pair's two barriers related by its measured gap, and were 0.45 eV off for electrons and 0.53 for holes (root mean square), with the largest misses on wide gaps. Their differences between two substrates under one metal beat predicting none, though for electrons only narrowly without the gaps of over 5 eV, but those between two metals on one substrate didn't: they were 0.44 eV off against 0.38, though 70% of those measured at 0.2 eV or more had the right sign. The works were compared with those of 62 pairs, mostly from liquid drops on ceramics or glass and then raised by 28% (the median by which the solid metals' calculated surface energies exceed their liquids' measured surface tensions), and were 0.76 J/m² too high on average, most of all on nitrides, SiC and diamond, and their differences were worse than predicting none (1.04 against 0.54 J/m²). The dipole is unchecked. Where two metals' barriers were calculated to differ by 0.65 eV or more, the measured difference was typically a third of that, so a ranking of metals is the calculation's, and may not hold in real contacts. The 25 electron barriers that were calculated at 0.6 eV or less, with 1.5 eV or more for holes, were 0.5 eV too low on average. About a fifth of the library was added after this comparison: most of its magnets, ordered alloys and semimetals, every crystal of over 24 atoms, and those with Pr, Nd or a noble gas. Eleven electron barriers with those metals, seven of them Cr's, were then 0.77 eV off, or 0.43 without Cr on BN, which was 2.2 eV too low. Three more were stopped unfinished.", "properties": {"electron barrier": {"bar": "missed, with an error in a change of substrate of 0.63 eV, against a bar of 0.40 and 1.31 for predicting no change", "least_change_taken_as_resolved": "0.65 eV"}, "hole barrier": {"bar": "missed, with an error in a change of substrate of 0.80 eV, against a bar of 0.40 and 1.71 for predicting no change", "least_change_taken_as_resolved": "0.8 eV"}}, "failed": {"a barrier's change between two metals on one substrate": "an error of 0.44 eV, against a bar of 0.40 and 0.38 for predicting no change", "work of separation": "an error in a change of 1.04 J/m², against a bar of 0.45 and 0.54 for predicting no change"}}, "known_limit": "Against measurements of liquid metals on crystals with a gap, this method's works of separation did worse than predicting no change. They are those of ideal, clean faces, and can be many times the measured ones, above all on diamond, SiC and nitrides.", "warnings": ["Nothing tests how far the two crystals would react in time, or whether this interface could be grown. Other faces, endings or oxygen contents can give very different values."], "caution": "Some of these results are doubtful; see the notes after them.", "substrate": {"formula": "Ca3AsN", "space_group": "Pnma", "lattice_lengths_A": [6.69, 9.496, 6.699], "face": "(100)", "cells_in_the_ending": 1, "outer_planes_before_relaxing": "Ca₂, Ca₂As₂N₂ at 1.5 Å, Ca₂ at 2.9 Å", "on_the_relaxed_bare_face": "each element's outermost atom lies at a depth of 0.0 Å for Ca, 1.1 Å for N and 1.3 Å for As", "hse06_gap_eV": 1.63, "r2scan_rvv10_gap_without_spin_orbit_coupling_eV": 1.2, "spin_orbit_coupling_included": true, "bare_ionisation_energy_eV": 2.23, "bare_electron_affinity_eV": 0.6}, "film": {"formula": "TaSi2", "space_group": "P6_422", "lattice_lengths_A": [4.767, 4.767, 6.553], "face": "(10-10)", "cells_in_the_ending": 1, "outer_planes_before_relaxing": "Ta, Si₂ at 0.7 Å, Si at 1.3 Å, Ta₂ at 2.1 Å", "on_the_relaxed_bare_face": "each element's outermost atom lies at a depth of 0.0 Å for Ta and 0.3 Å for Si", "note": "The lattice lengths are the unstrained crystal's, and the bare levels the strained film's.", "bare_work_function_eV": 3.85}, "fit": "2 cells of TaSi₂(10-10) on 1 of Ca₃AsN(100), with [0001] along [001], in 63.6 Å² and 124 atoms; the film is strained by +2.2% and −0.4% in the plane and −0.2% along its normal", "values": {"electron_barrier_eV": 0.57, "hole_barrier_eV": 1.06, "work_of_separation_J_per_m2": 2.53, "shortest_distance_across_A": 1.96, "interface_dipole_eV": 2.68}, "standard_errors": {"work_of_separation_J_per_m2": 0.01}, "definitions": {"electron_barrier_eV": "The substrate's conduction edge less the Fermi level.", "hole_barrier_eV": "The Fermi level less the substrate's valence edge.", "work_of_separation_J_per_m2": "The energy to part the interface into two relaxed slabs, with the film still strained.", "shortest_distance_across_A": "The shortest distance between an atom of the substrate and one of the film.", "interface_dipole_eV": "How far joining raises the film's levels against the substrate's, from where a common vacuum level puts them.", "standard_errors": "Rough allowances for tied endings, a field in a slab, charge in r²SCAN's bands or a semimetal's gap on the k-mesh. They aren't statistical, and leave out the method's own error."}, "search": ["the learned potential PET-MAD, with D3's dispersion, relaxed 48 placings of 4 pairs of endings, and has a work of separation of 2.74 J/m² for this one", "Ca₃AsN ends, before relaxing and in one cell of its face, in Ca₂, Ca₂As₂N₂ at 1.5 Å, Ca₂ at 2.9 Å", "TaSi₂ ends, before relaxing and in one cell of its face, in Ta, Si₂ at 0.7 Å, Si at 1.3 Å, Ta₂ at 2.1 Å", "TaSi₂ is chiral, and the search may have laid it in either hand"], "other_endings": ["in the same DFT with Ca₃AsN ending in Ca, Ca at 0.4 Å, Ca₂As₂N₂ at 1.9 Å (the cut goes through a plane of Ca₂, and leaves it partly filled, with Ca), which ranks 0.09 J/m² behind: electron barrier 0.57 eV, hole barrier 1.06 eV, dipole +2.68 eV and work of separation 2.52 J/m², with a bare ionisation energy of 2.22 eV for Ca₃AsN and Ta–N nearest across (its joined cell's furthest atom, of Ca, moved 2.72 Å; less sure, for a field in a slab, a rearranged joined cell and a rearranged bare slab)", "in the same DFT with TaSi₂ ending in Si₂, Si at 0.7 Å, Ta₂ at 1.4 Å, Si at 2.2 Å, which ranks 0.11 J/m² behind: electron barrier 0.86 eV, hole barrier 0.77 eV, dipole +2.99 eV and work of separation 2.41 J/m², with a bare work function of 4.45 eV for TaSi₂ and Si–N nearest across (its joined cell's furthest atom, of Si, moved 1.35 Å; less sure, for a rearranged joined cell)", "another pair of endings ties with the first, in this ranking or in the potential's alone, so its values could have come first"], "bonding": "shortest distance across 1.96 Å (Ta–N, the film's atom first); contacts within 1.17 times their covalent radii and 0.7 Å of both atoms' shortest: Ta–N 3.1 per nm² at 1.96–1.97 Å, Si–Ca 7.9 per nm² at 2.79–3.29 Å", "structure": {"cell_A": [[6.699, 0.0, 0.0], [0.0, 9.496, 0.0], [0.0, 0.0, 48.0]], "symbols": "Ca Ca As Ca N N Ca As Ca Ca Ca Ca As Ca N N Ca As Ca Ca Ca Ca As Ca N N Ca As Ca Ca Ca Ca As Ca N N Ca As Ca Ca Ca Ca As Ca N N Ca As Ca Ca Ca Ca As Ca N N Ca As Ca Ca Ca Ca As Ca N N Ca As Ca Ca Si Si Si Ta Ta Si Si Si Ta Si Si Si Ta Ta Si Si Si Ta Si Si Si Ta Ta Si Si Si Ta Si Si Si Ta Ta Si Si Si Ta Si Si Si Ta Ta Si Si Si Ta Si Si Si Ta Ta Si Si Si Ta", "substrate_atoms": 70, "positions_from_the_learned_potential_A": [[1.33, 4.79, 6.51], [1.33, 9.46, 6.51], [0.2, 2.38, 7.8], [3.67, 7.12, 7.62], [3.22, 4.78, 7.66], [3.22, 9.46, 7.66], [3.41, 2.37, 7.7], [0.13, 7.13, 7.88], [5.29, 4.64, 9.01], [5.29, 0.1, 9.01], [1.94, 4.88, 9.62], [1.94, 9.36, 9.62], [3.4, 2.38, 10.92], [6.47, 7.12, 10.99], [6.69, 4.75, 11.0], [6.69, 9.49, 11.0], [0.19, 2.37, 10.99], [3.36, 7.12, 11.11], [4.82, 4.58, 12.45], [4.82, 0.17, 12.45], [1.48, 4.92, 12.85], [1.48, 9.33, 12.85], [6.69, 2.37, 14.23], [3.58, 7.12, 14.29], [3.35, 4.75, 14.32], [3.35, 0.0, 14.32], [3.12, 2.37, 14.35], [0.01, 7.12, 14.41], [5.22, 4.58, 15.79], [5.22, 0.17, 15.79], [1.87, 4.92, 16.19], [1.87, 9.33, 16.19], [3.36, 2.37, 17.58], [6.47, 7.12, 17.64], [0.0, 4.75, 17.67], [0.0, 0.0, 17.67], [0.23, 2.37, 17.69], [3.34, 7.12, 17.75], [4.82, 4.58, 19.14], [4.82, 0.17, 19.14], [1.48, 4.92, 19.54], [1.48, 9.33, 19.54], [6.69, 2.37, 20.92], [3.58, 7.12, 20.98], [3.35, 4.75, 21.01], [3.35, 0.0, 21.01], [3.12, 2.37, 21.04], [0.01, 7.12, 21.1], [5.22, 4.58, 22.48], [5.22, 0.17, 22.48], [1.87, 4.92, 22.88], [1.87, 9.33, 22.88], [3.35, 2.37, 24.33], [6.45, 7.12, 24.28], [6.69, 4.75, 24.33], [6.7, 0.0, 24.33], [0.24, 2.37, 24.28], [3.25, 7.12, 24.57], [4.9, 4.58, 25.82], [4.9, 0.14, 25.81], [1.49, 4.92, 26.18], [1.49, 9.33, 26.19], [6.64, 2.4, 27.19], [3.52, 7.1, 27.99], [3.39, 4.73, 28.24], [3.38, 0.01, 28.24], [2.99, 2.34, 28.02], [6.49, 7.16, 27.27], [6.02, 4.74, 28.9], [5.92, 0.17, 28.9], [4.94, 3.21, 41.49], [0.88, 1.15, 41.49], [2.91, 4.55, 41.06], [5.13, 0.94, 40.38], [0.68, 3.42, 40.37], [2.91, 2.18, 39.73], [0.64, 1.07, 38.94], [5.17, 3.3, 38.94], [2.9, 9.3, 38.33], [5.12, 1.04, 37.68], [0.69, 3.32, 37.68], [2.91, 2.18, 37.07], [5.14, 3.37, 36.31], [0.67, 1.0, 36.31], [2.9, 9.31, 35.57], [0.67, 3.43, 34.91], [5.14, 0.94, 34.91], [2.91, 2.19, 34.29], [5.14, 3.42, 33.63], [0.67, 0.96, 33.63], [2.91, 4.57, 33.0], [5.11, 0.98, 32.23], [0.7, 3.37, 32.25], [2.9, 2.23, 31.29], [0.83, 0.97, 31.07], [5.04, 3.32, 31.06], [2.98, 9.36, 30.17], [4.94, 7.96, 41.49], [0.88, 5.9, 41.49], [2.91, 9.3, 41.06], [5.13, 5.69, 40.38], [0.68, 8.17, 40.37], [2.91, 6.93, 39.73], [0.64, 5.82, 38.94], [5.17, 8.05, 38.94], [2.9, 4.56, 38.33], [5.12, 5.79, 37.68], [0.69, 8.07, 37.68], [2.91, 6.93, 37.07], [5.14, 8.12, 36.31], [0.67, 5.75, 36.31], [2.91, 4.56, 35.57], [0.67, 8.18, 34.91], [5.14, 5.69, 34.91], [2.91, 6.94, 34.29], [5.14, 8.16, 33.62], [0.67, 5.7, 33.63], [2.91, 9.31, 33.0], [5.12, 5.73, 32.23], [0.7, 8.12, 32.25], [2.9, 6.98, 31.3], [0.84, 5.72, 31.07], [5.05, 8.07, 31.02], [3.0, 4.63, 30.16]], "relaxed_positions_A": [[1.33, 4.79, 6.51], [1.33, 9.46, 6.51], [0.2, 2.38, 7.8], [3.67, 7.12, 7.62], [3.22, 4.78, 7.66], [3.22, 9.46, 7.66], [3.41, 2.37, 7.7], [0.13, 7.13, 7.88], [5.29, 4.64, 9.01], [5.29, 0.1, 9.01], [1.94, 4.88, 9.62], [1.94, 9.36, 9.62], [3.4, 2.38, 10.92], [6.47, 7.12, 10.99], [6.69, 4.75, 11.0], [6.69, 9.49, 11.0], [0.19, 2.37, 10.99], [3.36, 7.12, 11.11], [4.82, 4.58, 12.45], [4.82, 0.17, 12.45], [1.48, 4.92, 12.85], [1.48, 9.33, 12.85], [6.69, 2.37, 14.23], [3.58, 7.12, 14.29], [3.35, 4.75, 14.32], [3.35, 0.0, 14.32], [3.12, 2.37, 14.35], [0.01, 7.12, 14.41], [5.22, 4.58, 15.79], [5.22, 0.17, 15.79], [1.87, 4.92, 16.19], [1.87, 9.33, 16.19], [3.36, 2.37, 17.58], [6.47, 7.12, 17.64], [0.0, 4.75, 17.67], [0.0, 0.0, 17.67], [0.23, 2.37, 17.69], [3.34, 7.12, 17.75], [4.82, 4.58, 19.14], [4.82, 0.17, 19.14], [1.48, 4.92, 19.54], [1.48, 9.33, 19.54], [6.69, 2.37, 20.92], [3.58, 7.12, 20.98], [3.35, 4.75, 21.01], [3.35, 0.0, 21.01], [3.12, 2.37, 21.04], [0.01, 7.12, 21.1], [5.22, 4.58, 22.48], [5.22, 0.17, 22.48], [1.87, 4.92, 22.88], [1.87, 9.33, 22.88], [3.34, 2.37, 24.31], [6.46, 7.13, 24.29], [6.7, 4.75, 24.33], [6.7, 0.01, 24.33], [0.24, 2.38, 24.3], [3.26, 7.12, 24.54], [4.9, 4.59, 25.82], [4.9, 0.14, 25.81], [1.47, 4.93, 26.19], [1.47, 9.33, 26.2], [6.63, 2.42, 27.21], [3.52, 7.11, 27.99], [3.37, 4.73, 28.25], [3.35, 0.01, 28.24], [2.98, 2.34, 28.01], [6.47, 7.17, 27.28], [6.01, 4.76, 28.91], [5.94, 0.17, 28.91], [4.95, 3.2, 41.59], [0.89, 1.14, 41.59], [2.92, 4.54, 41.16], [5.15, 0.93, 40.47], [0.69, 3.41, 40.47], [2.92, 2.17, 39.83], [0.66, 1.06, 39.04], [5.18, 3.28, 39.04], [2.92, 9.29, 38.42], [5.13, 1.03, 37.78], [0.71, 3.31, 37.78], [2.92, 2.17, 37.17], [5.15, 3.36, 36.41], [0.68, 0.98, 36.41], [2.92, 9.29, 35.67], [0.68, 3.41, 34.99], [5.16, 0.93, 34.99], [2.92, 2.17, 34.37], [5.13, 3.41, 33.68], [0.7, 0.93, 33.68], [2.91, 4.55, 33.06], [5.11, 1.0, 32.29], [0.71, 3.33, 32.3], [2.91, 2.21, 31.3], [0.86, 0.93, 31.1], [5.01, 3.36, 31.1], [2.98, 9.36, 30.16], [4.95, 7.95, 41.59], [0.89, 5.89, 41.59], [2.92, 9.29, 41.16], [5.15, 5.68, 40.47], [0.69, 8.16, 40.47], [2.92, 6.91, 39.83], [0.66, 5.8, 39.04], [5.18, 8.03, 39.04], [2.92, 4.54, 38.42], [5.13, 5.78, 37.78], [0.71, 8.06, 37.78], [2.92, 6.92, 37.17], [5.15, 8.1, 36.41], [0.68, 5.73, 36.41], [2.92, 4.55, 35.67], [0.67, 8.15, 34.99], [5.16, 5.68, 34.99], [2.92, 6.92, 34.36], [5.13, 8.16, 33.67], [0.7, 5.68, 33.68], [2.91, 9.3, 33.06], [5.12, 5.76, 32.29], [0.71, 8.08, 32.3], [2.91, 6.96, 31.32], [0.86, 5.69, 31.1], [5.02, 8.11, 31.06], [3.0, 4.63, 30.16]], "largest_force_eV_per_A": 0.042}, "notes_on_the_results": {"warnings": ["The slab of Ca₃AsN carries a field, by which its levels are put 0.26 eV lower at the interface than in its middle. The values are less sure for that."]}, "run_times": ["structure search with the learned potential PET-MAD and D3 (124 atoms): 367 s on 16 vCPUs (AMD EPYC).", "r²SCAN+rVV10 potentials and edges of a bulk crystal in our DFT code (20 atoms): 7 s on 16 vCPUs (AMD EPYC).", "HSE06 band edges of a bulk crystal in our DFT code (20 atoms): 8 s on 60 vCPUs (AMD EPYC).", "r²SCAN+rVV10 relaxation of a slab in our DFT code (124 atoms): 2,723 s on 16 vCPUs (Intel Xeon).", "r²SCAN+rVV10 single point of a slab in our DFT code (124 atoms): 3,833 s on 16 vCPUs (Intel Xeon).", "r²SCAN+rVV10 relaxation of a slab in our DFT code, 6 runs (54 to 124 atoms): 64 to 672 s each on 16 vCPUs (AMD EPYC, Intel Xeon).", "r²SCAN+rVV10 single point of a slab in our DFT code, 6 runs (54 to 124 atoms): 62 to 510 s each on 16 vCPUs (Intel Xeon)."]}